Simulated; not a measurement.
{"material": "P6₃22 Ni₃N(10-11) on P3₁21 Se(10-10)", "family": "metals on semiconductors and insulators", "design": {"substrate": "Se", "film": "Ni3N", "fit": 1}, "method": "One abrupt interface between two stoichiometric slabs in vacuum, at 0 K, with the film strained to the substrate. Indices are on the axes of each space group's standard setting. Each crystal was relaxed beforehand in r²SCAN+rVV10 in VASP. The learned potential PET-MAD ranked its faces and endings, and with D3 chose the arrangement, and but for magnetic metals and some other magnets set the film's thinning and inner displacements and each slab's far face, which DFT holds as they are. r²SCAN+rVV10 in our DFT code (PAW, 480 eV, dipole correction) relaxed up to 6 Å on each side of the interface, and the same atoms of each slab alone, for up to three pairs of endings. The values are those of the pair with the highest work of separation less the cost of its two cuts, which is the potential's less what the bare slabs gain in DFT. Band edges are those of the unstrained bulk crystals in HSE06, plus any spin–orbit shift from r²SCAN in VASP, lined up by the atoms' potentials in each slab's middle, and followed to the interface along any field there.", "check_against_measurements": {"summary": "The barriers were compared with published measurements on 249 pairs, whatever face was measured and with a pair's two barriers related by its measured gap, and were 0.45 eV off for electrons and 0.53 for holes (root mean square), with the largest misses on wide gaps. Their differences between two substrates under one metal beat predicting none, though for electrons only narrowly without the gaps of over 5 eV, but those between two metals on one substrate didn't: they were 0.44 eV off against 0.38, though 70% of those measured at 0.2 eV or more had the right sign. The works were compared with those of 62 pairs, mostly from liquid drops on ceramics or glass and then raised by 28% (the median by which the solid metals' calculated surface energies exceed their liquids' measured surface tensions), and were 0.76 J/m² too high on average, most of all on nitrides, SiC and diamond, and their differences were worse than predicting none (1.04 against 0.54 J/m²). The dipole is unchecked. Where two metals' barriers were calculated to differ by 0.65 eV or more, the measured difference was typically a third of that, so a ranking of metals is the calculation's, and may not hold in real contacts. The 25 electron barriers that were calculated at 0.6 eV or less, with 1.5 eV or more for holes, were 0.5 eV too low on average. About a fifth of the library was added after this comparison: most of its magnets, ordered alloys and semimetals, every crystal of over 24 atoms, and those with Pr, Nd or a noble gas. Eleven electron barriers with those metals, seven of them Cr's, were then 0.77 eV off, or 0.43 without Cr on BN, which was 2.2 eV too low. Three more were stopped unfinished.", "properties": {"electron barrier": {"bar": "missed, with an error in a change of substrate of 0.63 eV, against a bar of 0.40 and 1.31 for predicting no change", "least_change_taken_as_resolved": "0.65 eV"}, "hole barrier": {"bar": "missed, with an error in a change of substrate of 0.80 eV, against a bar of 0.40 and 1.71 for predicting no change", "least_change_taken_as_resolved": "0.8 eV"}}, "failed": {"a barrier's change between two metals on one substrate": "an error of 0.44 eV, against a bar of 0.40 and 0.38 for predicting no change", "work of separation": "an error in a change of 1.04 J/m², against a bar of 0.45 and 0.54 for predicting no change"}}, "known_limit": "Against measurements of liquid metals on crystals with a gap, this method's works of separation did worse than predicting no change. They are those of ideal, clean faces, and can be many times the measured ones, above all on diamond, SiC and nitrides.", "warnings": ["Nothing tests how far the two crystals would react in time, or whether this interface could be grown. Other faces, endings or oxygen contents can give very different values."], "caution": "Some of these results are doubtful; see the notes after them.", "substrate": {"formula": "Se", "space_group": "P3_121", "lattice_lengths_A": [4.312, 4.312, 5.031], "face": "(10-10)", "cells_in_the_ending": 1, "outer_planes_before_relaxing": "Se, Se at 0.9 Å, Se at 1.7 Å", "hse06_gap_eV": 1.57, "r2scan_rvv10_gap_without_spin_orbit_coupling_eV": 1.09, "spin_orbit_coupling_included": true, "bare_ionisation_energy_eV": 5.42, "bare_electron_affinity_eV": 3.85}, "film": {"formula": "Ni3N", "space_group": "P6_322", "lattice_lengths_A": [4.57, 4.57, 4.228], "face": "(10-11)", "cells_in_the_ending": 1, "outer_planes_before_relaxing": "Ni, Ni at 0.5 Å, Ni at 1.0 Å, NiN at 1.6 Å", "on_the_relaxed_bare_face": "each element's outermost atom lies at a depth of 0.0 Å for Ni and 1.4 Å for N", "note": "The lattice lengths are the unstrained crystal's, and the bare levels the strained film's.", "bare_work_function_eV": 4.42}, "fit": "5 cells of Ni₃N(10-11) on 6 of Se(10-10), with [1-10-1] along [1-210], in 130.2 Å² and 268 atoms; the film is strained by +2.8% and −4.3% in the plane and +0.9% along its normal", "values": {"electron_barrier_eV": 1.27, "hole_barrier_eV": 0.31, "work_of_separation_J_per_m2": 2.82, "shortest_distance_across_A": 2.24, "interface_dipole_eV": -0.69}, "standard_errors": {}, "definitions": {"electron_barrier_eV": "The substrate's conduction edge less the Fermi level.", "hole_barrier_eV": "The Fermi level less the substrate's valence edge.", "work_of_separation_J_per_m2": "The energy to part the interface into two relaxed slabs, with the film still strained.", "shortest_distance_across_A": "The shortest distance between an atom of the substrate and one of the film.", "interface_dipole_eV": "How far joining raises the film's levels against the substrate's, from where a common vacuum level puts them."}, "search": ["the learned potential PET-MAD, with D3's dispersion, relaxed 96 placings of 3 pairs of endings, and has a work of separation of 2.96 J/m² for this one", "Se ends, before relaxing and in one cell of its face, in Se, Se at 0.9 Å, Se at 1.7 Å", "Ni₃N ends, before relaxing and in one cell of its face, in Ni, Ni at 0.5 Å, Ni at 1.0 Å, NiN at 1.6 Å", "Ni₃N is chiral, and the search may have laid it in either hand"], "other_endings": ["in the same DFT with Ni₃N ending in Ni, Ni at 0.5 Å, NiN at 1.1 Å, NiN at 1.6 Å, which ranks 0.54 J/m² behind: electron barrier 1.19 eV, hole barrier 0.39 eV, dipole −0.54 eV and work of separation 2.13 J/m², with a bare work function of 4.50 eV for Ni₃N and Ni–Se nearest across (its joined cell's furthest atom, of Se, moved 2.47 Å; less sure, for a rearranged joined cell and the start of a reaction or of mixing)", "in the same DFT with Ni₃N ending in Ni, NiN at 0.6 Å, NiN at 1.1 Å, Ni at 1.4 Å, which ranks 1.42 J/m² behind: electron barrier 1.21 eV, hole barrier 0.36 eV, dipole −0.44 eV and work of separation 1.28 J/m², with a bare work function of 4.62 eV for Ni₃N and Ni–Se nearest across (its joined cell's furthest atom, of Se, moved 1.40 Å; less sure, for a rearranged joined cell and the start of a reaction or of mixing)"], "bonding": "shortest distance across 2.24 Å (Ni–Se, the film's atom first); contacts within 1.17 times their covalent radii and 0.7 Å of both atoms' shortest: Ni–Se 33.8 per nm² at 2.24–2.69 Å", "structure": {"cell_A": [[8.624, 0.0, 0.0], [0.0, 15.094, 0.0], [0.0, 0.0, 46.08]], "symbols": "Se Se Se Se Se Se Se Se Se Se Se Se Se Se Se Se Se Se Se Se Se Se Se Se Se Se Se Se Se Se Se Se Se Se Se Se Se Se Se Se Se Se Se Se Se Se Se Se Se Se Se Se Se Se Se Se Se Se Se Se Se Se Se Se Se Se Se Se Se Se Se Se Se Se Se Se Se Se Se Se Se Se Se Se Se Se Se Se Se Se Se Se Se Se Se Se Se Se Se Se Se Se Se Se Se Se Se Se Ni N Ni N Ni Ni Ni Ni Ni N Ni N Ni Ni Ni Ni Ni N Ni N Ni Ni Ni Ni Ni N Ni N Ni Ni Ni Ni Ni N Ni N Ni Ni Ni Ni Ni N Ni N Ni Ni Ni Ni Ni N Ni N Ni Ni Ni Ni Ni N Ni N Ni Ni Ni Ni Ni N Ni N Ni Ni Ni Ni Ni N Ni N Ni Ni Ni Ni Ni N Ni N Ni Ni Ni Ni Ni N Ni N Ni Ni Ni Ni Ni N Ni N Ni Ni Ni Ni Ni N Ni N Ni Ni Ni Ni Ni N Ni N Ni Ni Ni Ni Ni N Ni N Ni Ni Ni Ni Ni N Ni N Ni Ni Ni Ni Ni N Ni N Ni Ni Ni Ni Ni N Ni N Ni Ni Ni Ni Ni N Ni N Ni Ni Ni Ni", "substrate_atoms": 108, "positions_from_the_learned_potential_A": [[2.6, 14.99, 6.69], [1.18, 1.6, 7.47], [2.62, 3.26, 8.39], [0.46, 15.08, 10.57], [3.33, 1.68, 11.42], [0.49, 3.35, 12.27], [2.65, 0.0, 14.3], [1.17, 1.68, 15.15], [2.65, 3.35, 16.0], [0.49, 0.0, 18.04], [3.33, 1.68, 18.89], [0.49, 3.35, 19.74], [2.65, 0.0, 21.77], [1.19, 1.65, 22.72], [2.53, 3.4, 23.54], [6.63, 14.67, 27.05], [3.57, 1.16, 26.1], [0.49, 2.41, 26.86], [2.6, 4.93, 6.69], [1.18, 6.63, 7.47], [2.62, 8.29, 8.39], [0.46, 5.02, 10.57], [3.33, 6.71, 11.42], [0.49, 8.39, 12.27], [2.65, 5.03, 14.3], [1.17, 6.71, 15.15], [2.65, 8.39, 16.0], [0.49, 5.03, 18.04], [3.33, 6.71, 18.89], [0.49, 8.39, 19.74], [2.65, 5.03, 21.77], [1.2, 6.73, 22.53], [2.6, 8.43, 23.53], [8.31, 4.96, 26.53], [1.24, 7.11, 26.38], [7.98, 8.4, 28.29], [2.6, 9.96, 6.69], [1.18, 11.66, 7.47], [2.62, 13.32, 8.39], [0.46, 10.05, 10.57], [3.33, 11.74, 11.42], [0.49, 13.42, 12.27], [2.65, 10.06, 14.3], [1.17, 11.74, 15.15], [2.65, 13.42, 16.0], [0.49, 10.06, 18.04], [3.33, 11.74, 18.89], [0.49, 13.42, 19.74], [2.65, 10.06, 21.77], [1.24, 11.77, 22.52], [2.73, 13.38, 23.42], [0.14, 10.19, 25.55], [2.06, 11.21, 26.54], [1.28, 14.29, 28.2], [6.91, 14.99, 6.69], [5.5, 1.6, 7.47], [6.93, 3.26, 8.39], [4.77, 15.08, 10.57], [7.64, 1.68, 11.42], [4.8, 3.35, 12.27], [6.96, 0.0, 14.3], [5.49, 1.68, 15.15], [6.96, 3.35, 16.0], [4.8, 0.0, 18.04], [7.64, 1.68, 18.89], [4.8, 3.35, 19.74], [6.96, 0.0, 21.77], [5.52, 1.67, 22.7], [6.9, 3.38, 23.5], [4.27, 14.1, 26.63], [6.25, 2.35, 28.24], [3.17, 3.99, 27.57], [6.91, 4.93, 6.69], [5.5, 6.63, 7.47], [6.93, 8.29, 8.39], [4.77, 5.02, 10.57], [7.64, 6.71, 11.42], [4.8, 8.39, 12.27], [6.96, 5.03, 14.3], [5.49, 6.71, 15.15], [6.96, 8.39, 16.0], [4.8, 5.03, 18.04], [7.64, 6.71, 18.89], [4.8, 8.39, 19.74], [6.96, 5.03, 21.77], [5.5, 6.67, 22.69], [6.88, 8.41, 23.49], [3.12, 6.11, 25.49], [5.93, 5.66, 26.9], [3.79, 8.28, 27.75], [6.91, 9.96, 6.69], [5.5, 11.66, 7.47], [6.93, 13.32, 8.39], [4.77, 10.05, 10.57], [7.64, 11.74, 11.42], [4.8, 13.42, 12.27], [6.96, 10.06, 14.3], [5.49, 11.74, 15.15], [6.96, 13.42, 16.0], [4.8, 10.06, 18.04], [7.64, 11.74, 18.89], [4.8, 13.42, 19.74], [6.96, 10.06, 21.77], [5.51, 11.74, 22.61], [6.94, 13.43, 23.47], [3.8, 10.82, 25.07], [7.21, 11.55, 26.71], [4.66, 11.4, 28.4], [0.33, 14.02, 39.39], [5.24, 0.18, 39.31], [4.78, 13.58, 39.06], [8.43, 0.6, 38.89], [6.81, 14.91, 38.59], [7.7, 2.18, 38.14], [4.54, 0.6, 37.64], [0.24, 0.02, 37.13], [5.8, 13.49, 36.71], [7.08, 2.63, 36.46], [6.7, 0.8, 36.17], [5.09, 15.08, 35.96], [3.51, 14.23, 35.68], [7.86, 13.66, 35.24], [1.27, 0.01, 34.74], [5.57, 14.46, 34.26], [7.65, 0.79, 33.79], [7.22, 14.08, 33.53], [3.4, 0.18, 33.3], [6.96, 2.38, 33.05], [5.38, 1.53, 32.78], [4.56, 13.06, 32.36], [6.61, 14.47, 31.79], [7.43, 1.73, 31.34], [4.36, 0.24, 30.85], [3.94, 13.54, 30.65], [0.13, 14.63, 30.34], [7.14, 13.84, 30.1], [5.55, 12.95, 29.91], [6.4, 0.29, 29.28], [3.53, 13.92, 28.85], [7.69, 13.13, 28.4], [5.51, 1.95, 39.39], [1.79, 3.2, 39.31], [1.33, 1.5, 39.06], [4.98, 3.62, 38.89], [3.36, 2.84, 38.59], [4.25, 5.2, 38.14], [1.09, 3.62, 37.64], [5.41, 3.04, 37.13], [2.35, 1.41, 36.71], [3.63, 5.65, 36.46], [3.25, 3.82, 36.17], [1.64, 3.0, 35.96], [0.06, 2.15, 35.68], [4.41, 1.58, 35.24], [6.44, 3.03, 34.74], [2.12, 2.38, 34.26], [4.2, 3.82, 33.79], [3.78, 2.01, 33.56], [8.58, 3.19, 33.29], [3.5, 5.43, 33.06], [1.94, 4.54, 32.75], [1.1, 0.96, 32.32], [3.13, 2.38, 31.87], [4.02, 4.86, 31.37], [0.84, 3.2, 30.89], [0.48, 1.39, 30.63], [5.25, 2.58, 30.39], [3.59, 1.8, 30.15], [2.06, 0.85, 29.75], [2.9, 3.49, 29.73], [8.45, 1.81, 28.95], [3.88, 1.71, 28.3], [7.23, 7.99, 39.39], [3.51, 9.24, 39.31], [3.06, 7.54, 39.06], [6.7, 9.66, 38.89], [5.09, 8.87, 38.59], [5.98, 11.24, 38.14], [2.82, 9.66, 37.64], [7.14, 9.08, 37.13], [4.08, 7.45, 36.71], [5.35, 11.68, 36.46], [4.98, 9.86, 36.17], [3.37, 9.04, 35.96], [1.78, 8.19, 35.68], [6.14, 7.62, 35.24], [8.17, 9.07, 34.74], [3.85, 8.42, 34.26], [5.94, 9.86, 33.81], [5.51, 8.04, 33.56], [1.7, 9.22, 33.29], [5.24, 11.46, 33.07], [3.67, 10.59, 32.79], [2.81, 7.0, 32.27], [4.84, 8.44, 31.89], [5.76, 10.81, 31.4], [2.58, 9.21, 30.89], [2.15, 7.43, 30.52], [7.01, 8.62, 30.47], [5.41, 7.78, 30.26], [3.8, 6.98, 29.83], [4.75, 9.4, 29.58], [1.65, 7.62, 28.63], [5.9, 7.22, 28.54], [2.06, 4.97, 39.39], [6.96, 6.22, 39.31], [6.5, 4.52, 39.06], [1.53, 6.64, 38.89], [8.54, 5.85, 38.59], [0.8, 8.22, 38.14], [6.27, 6.64, 37.64], [1.96, 6.06, 37.13], [7.53, 4.43, 36.71], [0.18, 8.67, 36.46], [8.43, 6.84, 36.17], [6.82, 6.02, 35.96], [5.23, 5.17, 35.68], [0.96, 4.6, 35.24], [2.99, 6.05, 34.74], [7.29, 5.4, 34.26], [0.77, 6.81, 33.8], [0.33, 5.01, 33.53], [5.12, 6.22, 33.31], [0.08, 8.42, 33.07], [7.12, 7.56, 32.81], [6.27, 3.98, 32.33], [8.32, 5.38, 31.83], [0.55, 7.76, 31.39], [6.11, 6.19, 30.93], [5.64, 4.43, 30.62], [1.8, 5.61, 30.34], [0.2, 4.79, 30.07], [7.23, 3.92, 29.84], [8.16, 6.41, 29.51], [4.99, 4.77, 28.85], [0.86, 4.15, 28.38], [3.78, 11.01, 39.39], [0.06, 12.26, 39.31], [8.23, 10.56, 39.06], [3.25, 12.68, 38.89], [1.64, 11.89, 38.59], [2.53, 14.25, 38.14], [7.99, 12.68, 37.64], [3.69, 12.1, 37.13], [0.63, 10.47, 36.71], [1.9, 14.7, 36.46], [1.53, 12.88, 36.17], [8.54, 12.06, 35.96], [6.96, 11.21, 35.68], [2.69, 10.64, 35.24], [4.72, 12.08, 34.74], [0.4, 11.44, 34.26], [2.48, 12.87, 33.8], [2.05, 11.05, 33.55], [6.86, 12.26, 33.28], [1.79, 14.47, 33.07], [0.22, 13.61, 32.78], [8.03, 10.02, 32.35], [1.42, 11.45, 31.86], [2.29, 13.84, 31.39], [7.82, 12.25, 30.87], [7.42, 10.46, 30.66], [3.54, 11.68, 30.45], [1.92, 10.83, 30.16], [0.38, 9.91, 29.8], [1.28, 12.41, 29.53], [6.87, 10.76, 28.87], [2.58, 10.17, 28.53]], "relaxed_positions_A": [[2.6, 14.99, 6.69], [1.18, 1.6, 7.47], [2.62, 3.26, 8.39], [0.46, 15.08, 10.57], [3.33, 1.68, 11.42], [0.49, 3.35, 12.27], [2.65, 0.0, 14.3], [1.17, 1.68, 15.15], [2.65, 3.35, 16.0], [0.49, 0.0, 18.04], [3.33, 1.68, 18.89], [0.49, 3.35, 19.74], [2.65, 0.0, 21.77], [1.16, 1.65, 22.65], [2.52, 3.39, 23.51], [6.69, 14.7, 27.02], [3.63, 1.17, 26.13], [0.43, 2.35, 26.81], [2.6, 4.93, 6.69], [1.18, 6.63, 7.47], [2.62, 8.29, 8.39], [0.46, 5.02, 10.57], [3.33, 6.71, 11.42], [0.49, 8.39, 12.27], [2.65, 5.03, 14.3], [1.17, 6.71, 15.15], [2.65, 8.39, 16.0], [0.49, 5.03, 18.04], [3.33, 6.71, 18.89], [0.49, 8.39, 19.74], [2.65, 5.03, 21.77], [1.14, 6.69, 22.53], [2.54, 8.43, 23.52], [8.35, 4.89, 26.48], [1.23, 7.14, 26.37], [7.94, 8.43, 28.26], [2.6, 9.96, 6.69], [1.18, 11.66, 7.47], [2.62, 13.32, 8.39], [0.46, 10.05, 10.57], [3.33, 11.74, 11.42], [0.49, 13.42, 12.27], [2.65, 10.06, 14.3], [1.17, 11.74, 15.15], [2.65, 13.42, 16.0], [0.49, 10.06, 18.04], [3.33, 11.74, 18.89], [0.49, 13.42, 19.74], [2.65, 10.06, 21.77], [1.21, 11.77, 22.53], [2.66, 13.41, 23.44], [0.15, 10.12, 25.51], [2.11, 11.16, 26.48], [1.3, 14.3, 28.2], [6.91, 14.99, 6.69], [5.5, 1.6, 7.47], [6.93, 3.26, 8.39], [4.77, 15.08, 10.57], [7.64, 1.68, 11.42], [4.8, 3.35, 12.27], [6.96, 0.0, 14.3], [5.49, 1.68, 15.15], [6.96, 3.35, 16.0], [4.8, 0.0, 18.04], [7.64, 1.68, 18.89], [4.8, 3.35, 19.74], [6.96, 0.0, 21.77], [5.49, 1.66, 22.65], [6.91, 3.37, 23.48], [4.33, 14.09, 26.61], [6.23, 2.38, 28.24], [3.14, 3.99, 27.53], [6.91, 4.93, 6.69], [5.5, 6.63, 7.47], [6.93, 8.29, 8.39], [4.77, 5.02, 10.57], [7.64, 6.71, 11.42], [4.8, 8.39, 12.27], [6.96, 5.03, 14.3], [5.49, 6.71, 15.15], [6.96, 8.39, 16.0], [4.8, 5.03, 18.04], [7.64, 6.71, 18.89], [4.8, 8.39, 19.74], [6.96, 5.03, 21.77], [5.48, 6.68, 22.66], [6.86, 8.42, 23.51], [3.15, 6.06, 25.64], [5.93, 5.59, 26.87], [3.8, 8.24, 27.75], [6.91, 9.96, 6.69], [5.5, 11.66, 7.47], [6.93, 13.32, 8.39], [4.77, 10.05, 10.57], [7.64, 11.74, 11.42], [4.8, 13.42, 12.27], [6.96, 10.06, 14.3], [5.49, 11.74, 15.15], [6.96, 13.42, 16.0], [4.8, 10.06, 18.04], [7.64, 11.74, 18.89], [4.8, 13.42, 19.74], [6.96, 10.06, 21.77], [5.52, 11.75, 22.61], [6.92, 13.44, 23.49], [3.9, 10.56, 25.16], [7.29, 11.53, 26.69], [4.7, 11.37, 28.38], [0.35, 14.01, 39.39], [5.25, 0.17, 39.32], [4.79, 13.56, 39.06], [8.44, 0.59, 38.89], [6.82, 14.9, 38.6], [7.71, 2.16, 38.15], [4.56, 0.59, 37.65], [0.25, 0.01, 37.14], [5.82, 13.47, 36.71], [7.09, 2.61, 36.46], [6.71, 0.79, 36.18], [5.11, 15.06, 35.97], [3.52, 14.21, 35.69], [7.87, 13.64, 35.25], [1.28, -0.01, 34.75], [5.58, 14.44, 34.26], [7.66, 0.78, 33.78], [7.23, 14.07, 33.53], [3.4, 0.18, 33.31], [6.97, 2.37, 33.06], [5.39, 1.52, 32.78], [4.58, 13.06, 32.35], [6.62, 14.45, 31.79], [7.42, 1.73, 31.35], [4.34, 0.24, 30.87], [3.95, 13.54, 30.65], [0.11, 14.65, 30.32], [7.14, 13.84, 30.07], [5.55, 12.95, 29.91], [6.36, 0.28, 29.28], [3.59, 14.0, 28.85], [7.73, 13.14, 28.4], [5.52, 1.93, 39.39], [1.8, 3.19, 39.32], [1.34, 1.49, 39.06], [4.99, 3.6, 38.89], [3.37, 2.82, 38.6], [4.26, 5.18, 38.15], [1.11, 3.61, 37.65], [5.42, 3.03, 37.14], [2.37, 1.4, 36.71], [3.64, 5.63, 36.46], [3.26, 3.8, 36.18], [1.66, 2.99, 35.97], [0.07, 2.14, 35.69], [4.42, 1.57, 35.25], [6.45, 3.01, 34.75], [2.13, 2.37, 34.26], [4.2, 3.81, 33.79], [3.79, 2.0, 33.57], [8.58, 3.18, 33.3], [3.51, 5.42, 33.06], [1.94, 4.54, 32.74], [1.1, 0.95, 32.32], [3.12, 2.37, 31.89], [4.01, 4.84, 31.36], [0.82, 3.2, 30.87], [0.46, 1.4, 30.64], [5.23, 2.6, 30.39], [3.57, 1.81, 30.17], [2.04, 0.85, 29.78], [2.9, 3.48, 29.7], [8.46, 1.78, 28.94], [3.94, 1.64, 28.36], [7.24, 7.97, 39.39], [3.52, 9.22, 39.32], [3.07, 7.52, 39.06], [6.72, 9.64, 38.89], [5.1, 8.86, 38.6], [5.99, 11.22, 38.15], [2.83, 9.64, 37.65], [7.15, 9.07, 37.14], [4.09, 7.44, 36.71], [5.36, 11.67, 36.46], [4.99, 9.84, 36.18], [3.38, 9.02, 35.97], [1.8, 8.18, 35.69], [6.15, 7.61, 35.25], [8.18, 9.05, 34.75], [3.86, 8.41, 34.26], [5.95, 9.84, 33.8], [5.51, 8.03, 33.57], [1.71, 9.21, 33.3], [5.25, 11.44, 33.07], [3.68, 10.59, 32.78], [2.83, 6.99, 32.27], [4.86, 8.41, 31.89], [5.76, 10.8, 31.38], [2.58, 9.21, 30.89], [2.16, 7.42, 30.52], [7.02, 8.62, 30.46], [5.41, 7.76, 30.24], [3.8, 6.97, 29.81], [4.77, 9.38, 29.55], [1.64, 7.69, 28.66], [5.9, 7.14, 28.54], [2.07, 4.95, 39.39], [6.97, 6.21, 39.32], [6.52, 4.5, 39.06], [1.54, 6.62, 38.89], [8.55, 5.84, 38.6], [0.82, 8.2, 38.15], [6.28, 6.62, 37.65], [1.98, 6.05, 37.14], [7.54, 4.42, 36.71], [0.19, 8.65, 36.46], [8.44, 6.82, 36.18], [6.83, 6.01, 35.97], [5.25, 5.16, 35.69], [0.97, 4.59, 35.25], [3.01, 6.03, 34.75], [7.31, 5.39, 34.26], [0.77, 6.8, 33.8], [0.33, 5.0, 33.53], [5.13, 6.21, 33.31], [0.1, 8.4, 33.08], [7.13, 7.56, 32.8], [6.29, 3.96, 32.33], [8.33, 5.37, 31.83], [0.57, 7.76, 31.38], [6.1, 6.19, 30.93], [5.64, 4.44, 30.64], [1.79, 5.61, 30.32], [0.21, 4.81, 30.02], [7.23, 3.93, 29.83], [8.17, 6.44, 29.51], [5.0, 4.7, 28.83], [0.85, 4.1, 28.35], [3.8, 10.99, 39.39], [0.07, 12.24, 39.32], [8.24, 10.54, 39.06], [3.27, 12.66, 38.89], [1.65, 11.88, 38.6], [2.54, 14.24, 38.15], [8.01, 12.66, 37.65], [3.7, 12.08, 37.14], [0.64, 10.45, 36.71], [1.92, 14.69, 36.46], [1.54, 12.86, 36.18], [8.56, 12.04, 35.97], [6.97, 11.2, 35.69], [2.7, 10.62, 35.25], [4.73, 12.07, 34.75], [0.41, 11.42, 34.26], [2.49, 12.86, 33.79], [2.06, 11.04, 33.56], [6.86, 12.26, 33.29], [1.8, 14.46, 33.07], [0.22, 13.6, 32.77], [8.05, 10.01, 32.36], [1.43, 11.43, 31.86], [2.29, 13.83, 31.37], [7.81, 12.25, 30.86], [7.43, 10.46, 30.67], [3.53, 11.7, 30.42], [1.92, 10.83, 30.15], [0.38, 9.9, 29.81], [1.3, 12.41, 29.51], [6.91, 10.75, 28.87], [2.58, 10.16, 28.53]], "largest_force_eV_per_A": 0.069}, "notes_on_the_results": {"warnings": ["The joined cell has rearranged, moving an atom of Se in Se by 2.9 Å, and another search could end elsewhere.", "The crystals have begun to react or mix, and the values include that. These atoms have lost at least half of their shortest bonds to their own crystal, and are bonded to the other: 8 Se of Se (from Se to Ni)."]}, "run_times": ["structure search with the learned potential PET-MAD and D3 (268 atoms): 936 s on 16 vCPUs (Intel Xeon).", "r²SCAN+rVV10 potentials and edges of a bulk crystal in our DFT code (3 atoms): 14 s on 16 vCPUs (Intel Xeon).", "HSE06 band edges of a bulk crystal in our DFT code (3 atoms): 12 s on 16 vCPUs (AMD EPYC).", "r²SCAN+rVV10 relaxation of a slab in our DFT code, 8 runs (108 to 268 atoms): 67 to 4,054 s each on 16 vCPUs (AMD EPYC, Intel Xeon).", "r²SCAN+rVV10 single point of a slab in our DFT code, 3 runs (268 atoms): 381 to 589 s each on 60 vCPUs (Intel Xeon).", "r²SCAN+rVV10 single point of a slab in our DFT code, 4 runs (108 to 160 atoms): 76 to 297 s each on 16 vCPUs (AMD EPYC, Intel Xeon)."]}